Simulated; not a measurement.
{"material": "amorphous Al₄₈Si₄₂Mg₁₀ oxide", "family": "silicate, aluminate and oxynitride glasses", "design": {"Al": 48, "Mg": 10, "Sr": 0, "La": 0, "Y": 0, "Sc": 0, "Ta": 0, "Ti": 0, "nitrogen": 0}, "nominal_atomic_percent": {"Al": 18.05, "Si": 15.79, "Mg": 3.76, "O": 62.41}, "method": "One small cell of this glass, which a learned potential quenched from the melt. r²SCAN in the DFT code relaxed the atoms without spin, in a cell whose volume the potential had set, and HSE06 was run on the result. A gap lies between a cell's highest filled and lowest empty levels at Γ, so tail and defect states count. The formation energy is from the elements' crystals and O₂ and N₂ molecules, with no correction. The quench is many orders of magnitude faster than any real melt's, and the glass has no hydrogen or pores, so a deposited film may be denser or lighter. This composition may crystallise or unmix when it is really melted.", "check_against_measurements": "None of these values has been checked against measurements.", "atoms_in_the_cell": {"Al": 14, "Mg": 3, "O": 48, "Si": 12}, "shows_crystalline_order": false, "formation_energy_ev_per_atom": -3.009, "r2scan_gap_ev": 4.79, "hse06_gap_ev": 5.89, "relaxation": {"converged": true, "steps": 9, "energy_change_ev": -0.084, "largest_force_left_ev_per_angstrom": 0.029}, "structure_from_the_learned_potential": {"cubic_cell_side_angstrom": 10.007, "positions_angstrom": {"Al": [[7.034, 6.837, 9.658], [2.983, 1.254, 5.092], [5.154, 8.634, 0.378], [9.556, 8.491, 9.215], [4.27, 6.537, 8.224], [8.348, 3.431, 6.578], [10.003, 1.406, 4.796], [2.051, 8.78, 7.098], [5.76, 4.837, 6.081], [5.494, 0.548, 4.051], [7.032, 3.669, 0.702], [1.069, 3.753, 4.886], [2.538, 6.523, 5.777], [2.99, 3.918, 7.137]], "Mg": [[2.945, 0.09, 1.899], [9.287, 1.132, 1.698], [8.494, 5.358, 3.488]], "O": [[0.406, 4.652, 3.481], [6.595, 6.216, 6.73], [8.856, 5.023, 7.115], [8.157, 2.286, 0.432], [9.699, 9.77, 5.175], [0.953, 9.899, 2.022], [8.942, 1.931, 3.458], [2.896, 4.26, 3.268], [5.493, 7.559, 8.988], [1.343, 3.599, 1.166], [5.514, 0.747, 5.821], [1.605, 2.096, 4.368], [0.229, 7.735, 3.508], [5.037, 0.312, 0.579], [4.336, 5.053, 7.208], [4.881, 1.609, 8.32], [9.793, 7.747, 0.784], [3.59, 8.21, 1.123], [8.516, 9.341, 2.351], [0.997, 8.715, 8.397], [3.761, 2.592, 6.18], [1.252, 7.718, 5.819], [6.081, 9.123, 3.324], [9.882, 2.84, 5.844], [3.374, 6.029, 9.605], [7.614, 3.959, 2.355], [7.672, 6.963, 3.191], [8.751, 7.339, 5.768], [6.312, 1.966, 3.536], [8.38, 2.16, 7.782], [6.7, 8.015, 1.008], [8.311, 7.335, 8.447], [1.963, 4.823, 5.988], [3.774, 0.631, 3.652], [5.256, 4.803, 4.43], [3.273, 7.448, 7.117], [3.397, 6.619, 4.32], [6.29, 3.233, 6.689], [7.822, 3.92, 4.842], [2.471, 0.205, 6.318], [3.03, 1.736, 0.349], [0.456, 1.782, 9.606], [8.666, 9.992, 9.382], [4.475, 5.919, 2.034], [7.14, 5.185, 9.922], [2.213, 3.475, 8.571], [5.438, 2.982, 0.51], [1.867, 6.147, 1.74]], "Si": [[4.091, 5.409, 3.538], [10.002, 8.581, 2.129], [3.301, 6.581, 1.087], [1.76, 2.696, 9.873], [7.213, 8.312, 2.573], [8.876, 1.557, 9.142], [5.229, 1.978, 6.791], [8.165, 6.454, 7.007], [4.669, 1.732, 9.932], [7.585, 2.889, 3.576], [9.908, 8.194, 5.044], [1.598, 4.671, 2.339]]}}, "structure_relaxed_by_dft": {"cubic_cell_side_angstrom": 10.007, "positions_angstrom": {"Al": [[7.03, 6.843, 9.662], [2.976, 1.269, 5.102], [5.163, 8.641, 0.397], [9.568, 8.491, 9.24], [4.292, 6.57, 8.21], [8.353, 3.413, 6.594], [10.0, 1.409, 4.78], [2.048, 8.812, 7.1], [5.772, 4.849, 6.058], [5.469, 0.524, 4.059], [7.025, 3.688, 0.693], [1.073, 3.757, 4.873], [2.582, 6.545, 5.778], [3.02, 3.945, 7.117]], "Mg": [[2.902, 0.089, 1.917], [9.109, 1.026, 1.683], [8.483, 5.338, 3.482]], "O": [[0.411, 4.652, 3.453], [6.61, 6.229, 6.71], [8.843, 5.006, 7.16], [8.196, 2.338, 0.4], [9.714, 9.769, 5.155], [0.89, 9.869, 2.011], [8.926, 1.921, 3.447], [2.903, 4.269, 3.263], [5.504, 7.59, 8.99], [1.363, 3.599, 1.148], [5.507, 0.754, 5.825], [1.604, 2.106, 4.36], [0.196, 7.692, 3.51], [5.073, 0.322, 0.572], [4.336, 5.113, 7.159], [4.866, 1.62, 8.312], [9.745, 7.712, 0.802], [3.59, 8.218, 1.131], [8.462, 9.276, 2.427], [0.996, 8.707, 8.403], [3.777, 2.624, 6.156], [1.301, 7.755, 5.787], [5.992, 9.078, 3.317], [9.884, 2.846, 5.832], [3.404, 6.056, 9.597], [7.576, 3.954, 2.362], [7.566, 6.904, 3.256], [8.808, 7.327, 5.808], [6.319, 1.918, 3.509], [8.367, 2.076, 7.749], [6.693, 7.986, 1.035], [8.308, 7.348, 8.458], [1.968, 4.833, 5.975], [3.753, 0.638, 3.66], [5.256, 4.755, 4.415], [3.286, 7.494, 7.125], [3.434, 6.628, 4.318], [6.289, 3.252, 6.715], [7.813, 3.897, 4.846], [2.457, 0.254, 6.348], [3.034, 1.719, 0.36], [0.514, 1.84, 9.463], [8.754, 0.025, 9.557], [4.489, 5.915, 2.026], [7.117, 5.188, 9.885], [2.333, 3.52, 8.596], [5.435, 2.985, 0.507], [1.887, 6.143, 1.726]], "Si": [[4.113, 5.405, 3.53], [9.952, 8.55, 2.147], [3.321, 6.586, 1.08], [1.8, 2.714, 9.849], [7.151, 8.259, 2.623], [8.921, 1.586, 9.136], [5.23, 1.993, 6.784], [8.175, 6.451, 7.024], [4.673, 1.737, 9.925], [7.564, 2.874, 3.577], [9.934, 8.193, 5.045], [1.617, 4.667, 2.326]]}}, "run_times": ["a learned potential's quench at 7 K/ps in LAMMPS, 4 melts to a run, 4 runs (399 atoms): 2,573 to 4,144 s each on 4 vCPUs (AMD EPYC).", "a learned potential's quench of 6 small cells in LAMMPS (80 atoms): 173 s on 4 vCPUs (AMD EPYC).", "r²SCAN relaxation, 6 runs (77 to 80 atoms): 23 to 47 s each on 16 vCPUs (Intel Xeon).", "r²SCAN single point, 6 runs (77 to 80 atoms): 8 to 18 s each on 16 vCPUs (Intel Xeon).", "HSE06 single point, 6 runs (77 to 80 atoms): 19 to 35 s each on 16 vCPUs (Intel Xeon)."]}